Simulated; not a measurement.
{"reaction": "Co(tmeda)Cl2 + (CH3)3CNH2 → Co((CH3)3CNH)(tmeda)Cl + HCl", "what": "Protolysis in the gas: the (CH3)3CNH of (CH3)3CNH2 takes the place of Cl on Co, and that leaves with its H.", "abbreviations": {"tmeda": "tetramethylethylenediamine, C6H16N2"}, "about": "One reaction of two uncharged molecules in the gas. The first is a precursor for atomic layer or chemical vapour deposition, a fragment of one or the product of its earlier exchanges, and the other a co-reactant, etchant, by-product or radical that it may meet. Such reactions run where doses overlap, and are only analogues of those on a surface. The reaction was listed by rule, so the same pair may react faster in another way, and its molecules may never have been made. Each is taken as a monomer, though some, such as BH3 and many of Al's, dimerise. Formulas show which atoms are joined, and no multiple bonds.", "method": {"program": "PySCF 2.15.1, in Gaussian basis sets with density fitting. Elements beyond Kr have scalar-relativistic core potentials, and lighter ones no relativity.", "search": "The learned potential OrbMol-v2 searched each molecule's shapes, conformers and spins. It sought the path from random guesses with the bonds half made, and by drawing the free molecules together, and followed each saddle down on both sides. Isomers of one complex are taken to interconvert freely.", "structures": "The lowest few forms of each molecule and the lowest path's saddles were relaxed in ωB97X-D3(BJ), in def2-TZVP with def2-SVP on C and H. So were that path's intermediates, and the reactants' complex and the deepest one where the potential binds them by over 34 kJ/mol, in one whole spin. That functional also gave the harmonic vibrations (by finite differences), the dipoles, the Mayer bond orders and the Hirshfeld charges, whose free atoms are spherical, spin-restricted Hartree–Fock ones.", "energies": "Single points on those structures in def2-TZVPD, with no counterpoise correction. ωB97M-V is the main method, and each molecule has the spin that is lowest in it. Open shells are unrestricted, and so is a singlet saddle, pair's complex or molecule with a partly filled d shell, where ωB97X-D3(BJ) finds that lower. Those states were tested for stability only in that functional, from which the others start. The d⁰ molecules of Cr, Ru and Os were tested too, unless a doubt says otherwise, but are taken as open shells only where all four functionals prefer that by 8 kJ/mol or more, since exact exchange favours it. Other singlet molecules are restricted and untested. r²SCAN has no exact exchange, and usually puts barriers too low. Spin–orbit coupling is left out, but for the levels of free O, OH and halogen atoms, which are from separate first-order PBE0 runs in our DFT code.", "thermal_terms": "Ideal gases at 1 bar, of rigid rotors with unscaled harmonic vibrations, each in one conformer. The entropy of modes under about 100 cm⁻¹ is damped by Grimme's formula. All the methods share these terms.", "rates": "Transition-state theory from the free reactants over each saddle, with Eckart's tunnelling. That is in series with their meeting, as hard spheres 5 Å across, and with the products' parting, by detailed balance with such a meeting (or for a single product, with its falling apart at kT/h). They're forward rates, in the limit of high pressure, with any complex in a steady state. An error of 10 kJ/mol changes one eightfold at 300 °C. The shared entropies' error can be tenfold too, and isn't in the spread."}, "known_errors": ["Against measurements on small molecules, ωB97M-V missed three of our five marks. Its reaction enthalpies are off by 7 kJ/mol on average (8%) in 27 cases with no transition metal, which passed, and by 20 (24%) in 14 with one, which missed. Its 16 rates of abstraction are off threefold on average, which passed. Its 12 other rates are off twentyfold, and their changes between like cases by 106%, which missed. The worst are its only two of transition metals: Ti(NMe2)4 with NH3 is ten million times too slow, for no known reason, and Fe(CO)4 with H2, which changes spin, 20,000 times too fast. Its 20 activation energies are off by 7 kJ/mol (42%), which missed. In that order CCSD(T), which lacks that Ti case, is off by 6%, 16%, elevenfold, eightfold and 21%. Four more cases have no calculated rate. Nearly all the rates are of silanes and germanes, and none is of Mo, W, Ru, Rh or Ir, nor of an exchange between centres, a silylation, an addition to an oxo or a transfer of O.", "In 47 random cases with a rate, most of them small, a separate search from other random starts gave one over ten times higher in 1 (2%), by 300,000 times, and over ten times lower in 2.", "DFT refines only the potential's lowest saddle for a stage, unless that fails. "], "molecules": {"Co(tmeda)Cl2": {"spin": "quartet", "reacting_bonds": ["Co–Cl 2.21 Å, order 0.85"], "charges_e": ["Co +0.26"], "dipole_D": 8.75, "symmetry_number": 2}, "(CH3)3CNH2": {"spin": "singlet", "reacting_bonds": ["H–N 1.02 Å, order 0.99"], "dipole_D": 1.29, "symmetry_number": 1}, "Co((CH3)3CNH)(tmeda)Cl": {"spin": "quartet", "reacting_bonds": ["Co–N 1.87 Å, order 0.88"], "charges_e": ["Co +0.24"], "dipole_D": 6.97, "symmetry_number": 1}, "HCl": {"spin": "singlet", "reacting_bonds": ["H–Cl 1.28 Å, order 0.99"], "dipole_D": 1.26, "symmetry_number": 1}}, "reaction_enthalpy_at_298_K_kJ_mol": {"ωB97M-V": 128.8, "PW6B95-D3(BJ)": 128.5, "PBE0-D3(BJ)": 130.5, "r²SCAN-D4": 119.0, "range": "11.5 kJ/mol, 9% of their mean size", "signs": "agree"}, "of_which_zero_point_kJ_mol": -15.2, "reaction_entropy_at_298_K_J_mol_K": -31.3, "ωB97M-V_reaction_free_energy_at_1_bar_kJ_mol": {"100 °C": 141.1, "200 °C": 145.0, "300 °C": 148.8, "400 °C": 152.6}, "paths": [{"whole_spin": "quartet", "tries": 76, "path": "The lowest found. A lower one may exist.", "stages": [{"no_barrier": "On the potential the free products can fall together into the reactants' complex with no barrier. ωB97X-D3(BJ) single points at 19 places on that approach, from +5 to -207 kJ/mol over those molecules in their lowest spins, show none over 4 kJ/mol, though one between two of them wouldn't show, and that functional and basis tend to bind more than ωB97M-V does."}], "lowest_complexes_found": [{"what": "the reactants' complex", "enthalpy_over_the_free_reactants_at_298_K_kJ_mol": {"ωB97M-V": -58.2, "PW6B95-D3(BJ)": -56.1, "PBE0-D3(BJ)": -51.2, "r²SCAN-D4": -46.7, "range": "11.5 kJ/mol, 22% of their mean size", "signs": "agree"}, "entropy_at_298_K_J_mol_K": -188.0, "parting": ["Co–Cl 2.32 Å, order 0.71", "H–N 1.02 Å, order 0.92"], "forming": ["Co–N 2.19 Å, order 0.38", "H–Cl 2.49 Å, order 0.06"], "charge_on_the_first_reactants_atoms_e": -0.15, "spin_on_them": 2.94}]}], "rates": {"no_saddle": "The methods enter only by the reaction's free energy, so their agreement says nothing of the rate's error.", "°C": [100, 200, 300, 400], "log10_rate_constant_cm3_per_molecule_and_s": {"ωB97M-V": [-29.2, -25.4, -22.9, -21.1], "PW6B95-D3(BJ)": [-29.1, -25.3, -22.8, -21.1], "PBE0-D3(BJ)": [-29.4, -25.5, -23.0, -21.2], "r²SCAN-D4": [-27.8, -24.3, -22.0, -20.4], "range": [1.6, 1.2, 1.0, 0.8]}, "ωB97M-V_log10_chance_per_collision": [-19.6, -15.9, -13.4, -11.7], "ωB97M-V_limited_at_300_°C_by": "the products' parting, so this is only a ceiling, and the need to line up can make the real rate far lower"}, "run_times": ["search over shapes, conformers and spins, with the learned potential OrbMol-v2, 2 runs (27 to 41 atoms): 89 to 235 s each on 16 vCPUs (AMD EPYC).", "ωB97X-D3(BJ) relaxations and vibrations, and single points in four functionals, in PySCF (27 atoms): 9,839 s on 16 vCPUs (AMD EPYC).", "search over shapes, conformers and spins, with the learned potential OrbMol-v2, 2 runs (2 to 16 atoms): 10 to 31 s each on 4 vCPUs (AMD EPYC).", "ωB97X-D3(BJ) relaxations and vibrations, and single points in four functionals, in PySCF, 2 runs (2 to 16 atoms): 8 to 340 s each on 4 vCPUs (AMD EPYC).", "ωB97X-D3(BJ) relaxations and vibrations, and single points in four functionals, in PySCF (41 atoms): 25,448 s on 32 vCPUs (AMD EPYC).", "search for a reaction's path, with the learned potential OrbMol-v2 (43 atoms): 3,958 s on 16 vCPUs (AMD EPYC).", "ωB97X-D3(BJ) single points along a path, in PySCF (43 atoms): 9,263 s on 32 vCPUs (AMD EPYC).", "ωB97X-D3(BJ) relaxation of a complex, its vibrations, and single points in four functionals, in PySCF (43 atoms): 33,088 s on 32 vCPUs (AMD EPYC)."]}